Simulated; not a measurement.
{"series": "W clusters on α-cristobalite SiO₂(101) with 4.9 Cl per nm²", "what_changes": "the number of atoms", "about": "These values are gathered from the members' own records, and the series may have further members that aren't given here. A pair of members is compared in the methods that have both. The methods disagree on it if two put it in opposite orders, each by more than any stated margin, and it's otherwise too close to tell if one is within that margin. Signs are counted likewise. A percentage is null where the mean size is within the margin. Agreement between methods doesn't show that they're right.", "quantities": [{"quantity": "heaped less flat, for the whole cluster (positive if flat is lower), in eV", "methods_and_checks": ["Slab DFT in our DFT code, on the lowest flat and heaped clusters that a search with learned potentials and DFT found. Each semilocal method relaxed those, and any hybrid's or VASP's values are single points. A positive binding is a gain. One that breaks or much stretches a bond of the slab counts as reacted, and is used only where no other was found, or where most clusters react. A cluster is heaped if an atom sits on top of others, or stands over 1.2 Å above one and clearly further from the slab, so an upright one counts. Any other is called flat, and can be tilted, puckered or even three-dimensional. Either may be a saddle. This method missed our own marks against measurements. In r²SCAN+rVV10, dimers' binding on metals had a median error of 47% (0.09 eV; always guessing the measured median gives 34%), too strong in 6 of 14, with the right sign in 10 of 11 changes over 0.1 eV. Lone atoms' binding, nearly all on metals, had a median error of 26% (0.53 eV; always guessing the measured median gives 15%), too strong in 21 of 26, with the right sign in 48 of 62 changes over 0.1 eV. Whether the flat cluster of six is the lower gave the observed wetting in 50 of 59 pairs, and wrongly said 'wets' in 9 and 'does not wet' in 0, while guessing that metals alone are wetted gets 50. No nitride, silica or passivated face was among these. The search can miss a form's lowest cluster, and the slab, its mesh or a sheet's cell can be too small. A search of twice the effort from another seed, on 25 random pairs whose surface mostly stays intact, ended over 0.1 eV lower for 8 of 129 structures and as much higher for 1 (by at most 1.2 eV, or 11% of that one's binding against free atoms). It found 6 forms that the first hadn't, and missed 3. With a denser mesh (and a metal one layer thicker) or a wider sheet, the binding per atom of 12 clusters of four against free atoms moved by at most 0.09 eV (2%). Heaped less flat moved by at most 0.11 eV (10% of its mean size), but for one case whose new search missed the lowest heap, by 2.0 eV."], "members": [{"member": "2 atoms", "note": "A reacted structure lies 2.4 eV lower in r²SCAN+rVV10. Its own record lists doubts.", "r²SCAN+rVV10": 0.11, "rev-vdW-DF2": 0.06, "HSE06+D3(BJ)": 0.14}, {"member": "3 atoms", "note": "A reacted structure lies 3.3 eV lower in r²SCAN+rVV10. Its own record lists doubts.", "r²SCAN+rVV10": -0.13, "PBEsol": -0.34, "rev-vdW-DF2": -0.24}, {"member": "4 atoms", "note": "A reacted structure lies 3.2 eV lower in r²SCAN+rVV10. Its own record lists doubts.", "r²SCAN+rVV10": -1.18, "rev-vdW-DF2": -1.38, "HSE06+D3(BJ)": -1.19}], "agreement": {"margin": 0.05, "all methods": {"on_each_member's_sign": {"agree": 3, "disagree": 0}, "on_each_pair's_order": {"agree": 3, "disagree": 0}}, "rev-vdW-DF2 against r²SCAN+rVV10": {"on_each_member's_sign": {"agree": 3, "disagree": 0}, "on_each_pair's_order": {"agree": 3, "disagree": 0}, "mean_difference": -0.12, "mean_absolute_difference_as_percent_of_the_mean_size": 25.4, "mean_absolute_difference_in_changes_between_members_as_percent_of_their_mean_size": 11.6}, "HSE06+D3(BJ) against r²SCAN+rVV10": {"on_each_member's_sign": {"agree": 2, "disagree": 0}, "on_each_pair's_order": {"agree": 1, "disagree": 0}, "mean_difference": 0.01, "mean_absolute_difference_as_percent_of_the_mean_size": 3.1, "mean_absolute_difference_in_changes_between_members_as_percent_of_their_mean_size": 3.1}}}, {"quantity": "binding of the last atom, against a lone adatom, in eV", "methods_and_checks": ["Slab DFT in our DFT code, on the lowest flat and heaped clusters that a search with learned potentials and DFT found. Each semilocal method relaxed those, and any hybrid's or VASP's values are single points. A positive binding is a gain. One that breaks or much stretches a bond of the slab counts as reacted, and is used only where no other was found, or where most clusters react. A cluster is heaped if an atom sits on top of others, or stands over 1.2 Å above one and clearly further from the slab, so an upright one counts. Any other is called flat, and can be tilted, puckered or even three-dimensional. Either may be a saddle. This method missed our own marks against measurements. In r²SCAN+rVV10, dimers' binding on metals had a median error of 47% (0.09 eV; always guessing the measured median gives 34%), too strong in 6 of 14, with the right sign in 10 of 11 changes over 0.1 eV. Lone atoms' binding, nearly all on metals, had a median error of 26% (0.53 eV; always guessing the measured median gives 15%), too strong in 21 of 26, with the right sign in 48 of 62 changes over 0.1 eV. Whether the flat cluster of six is the lower gave the observed wetting in 50 of 59 pairs, and wrongly said 'wets' in 9 and 'does not wet' in 0, while guessing that metals alone are wetted gets 50. No nitride, silica or passivated face was among these. The search can miss a form's lowest cluster, and the slab, its mesh or a sheet's cell can be too small. A search of twice the effort from another seed, on 25 random pairs whose surface mostly stays intact, ended over 0.1 eV lower for 8 of 129 structures and as much higher for 1 (by at most 1.2 eV, or 11% of that one's binding against free atoms). It found 6 forms that the first hadn't, and missed 3. With a denser mesh (and a metal one layer thicker) or a wider sheet, the binding per atom of 12 clusters of four against free atoms moved by at most 0.09 eV (2%). Heaped less flat moved by at most 0.11 eV (10% of its mean size), but for one case whose new search missed the lowest heap, by 2.0 eV."], "members": [{"member": "2 atoms", "note": "A reacted structure lies 2.4 eV lower in r²SCAN+rVV10. Its own record lists doubts.", "r²SCAN+rVV10": 3.78, "rev-vdW-DF2": 5.18, "HSE06+D3(BJ)": 3.35}, {"member": "3 atoms", "note": "A reacted structure lies 3.3 eV lower in r²SCAN+rVV10. Its own record lists doubts.", "r²SCAN+rVV10": 4.28, "rev-vdW-DF2": 5.35}, {"member": "4 atoms", "note": "A reacted structure lies 3.2 eV lower in r²SCAN+rVV10. Its own record lists doubts.", "r²SCAN+rVV10": 5.92, "PBEsol": 7.05, "rev-vdW-DF2": 6.5}, {"member": "5 atoms", "note": "A reacted structure lies 3.3 eV lower in r²SCAN+rVV10. Its own record lists doubts.", "r²SCAN+rVV10": 5.12}, {"member": "6 atoms", "note": "A reacted structure lies 3.2 eV lower in r²SCAN+rVV10. Its own record lists doubts.", "r²SCAN+rVV10": 5.78}], "agreement": {"margin": 0.05, "all methods": {"on_each_member's_sign": {"agree": 3, "disagree": 0}, "on_each_pair's_order": {"agree": 3, "disagree": 0}}, "rev-vdW-DF2 against r²SCAN+rVV10": {"on_each_member's_sign": {"agree": 3, "disagree": 0}, "on_each_pair's_order": {"agree": 3, "disagree": 0}, "mean_difference": 1.02, "mean_absolute_difference_as_percent_of_the_mean_size": 21.8, "mean_absolute_difference_in_changes_between_members_as_percent_of_their_mean_size": 38.3}}}, {"quantity": "energy per atom over the bulk metal, in eV", "methods_and_checks": ["Slab DFT in our DFT code, on the lowest flat and heaped clusters that a search with learned potentials and DFT found. Each semilocal method relaxed those, and any hybrid's or VASP's values are single points. A positive binding is a gain. One that breaks or much stretches a bond of the slab counts as reacted, and is used only where no other was found, or where most clusters react. A cluster is heaped if an atom sits on top of others, or stands over 1.2 Å above one and clearly further from the slab, so an upright one counts. Any other is called flat, and can be tilted, puckered or even three-dimensional. Either may be a saddle. This method missed our own marks against measurements. In r²SCAN+rVV10, dimers' binding on metals had a median error of 47% (0.09 eV; always guessing the measured median gives 34%), too strong in 6 of 14, with the right sign in 10 of 11 changes over 0.1 eV. Lone atoms' binding, nearly all on metals, had a median error of 26% (0.53 eV; always guessing the measured median gives 15%), too strong in 21 of 26, with the right sign in 48 of 62 changes over 0.1 eV. Whether the flat cluster of six is the lower gave the observed wetting in 50 of 59 pairs, and wrongly said 'wets' in 9 and 'does not wet' in 0, while guessing that metals alone are wetted gets 50. No nitride, silica or passivated face was among these. The search can miss a form's lowest cluster, and the slab, its mesh or a sheet's cell can be too small. A search of twice the effort from another seed, on 25 random pairs whose surface mostly stays intact, ended over 0.1 eV lower for 8 of 129 structures and as much higher for 1 (by at most 1.2 eV, or 11% of that one's binding against free atoms). It found 6 forms that the first hadn't, and missed 3. With a denser mesh (and a metal one layer thicker) or a wider sheet, the binding per atom of 12 clusters of four against free atoms moved by at most 0.09 eV (2%). Heaped less flat moved by at most 0.11 eV (10% of its mean size), but for one case whose new search missed the lowest heap, by 2.0 eV."], "members": [{"member": "2 atoms", "note": "A reacted structure lies 2.4 eV lower in r²SCAN+rVV10. Its own record lists doubts.", "r²SCAN+rVV10": 6.13, "rev-vdW-DF2": 5.83}, {"member": "3 atoms", "note": "A reacted structure lies 3.3 eV lower in r²SCAN+rVV10. Its own record lists doubts.", "r²SCAN+rVV10": 5.33, "PBEsol": 5.16, "rev-vdW-DF2": 4.91}, {"member": "4 atoms", "note": "A reacted structure lies 3.2 eV lower in r²SCAN+rVV10. Its own record lists doubts.", "r²SCAN+rVV10": 4.52, "PBEsol": 4.34, "rev-vdW-DF2": 4.16}, {"member": "5 atoms", "note": "A reacted structure lies 3.3 eV lower in r²SCAN+rVV10. Its own record lists doubts.", "r²SCAN+rVV10": 4.2}, {"member": "6 atoms", "note": "A reacted structure lies 3.2 eV lower in r²SCAN+rVV10. Its own record lists doubts.", "r²SCAN+rVV10": 3.87, "rev-vdW-DF2": 3.57}], "agreement": {"margin": 0.04, "all methods": {"on_each_member's_sign": {"agree": 4, "disagree": 0}, "on_each_pair's_order": {"agree": 6, "disagree": 0}}, "rev-vdW-DF2 against r²SCAN+rVV10": {"on_each_member's_sign": {"agree": 4, "disagree": 0}, "on_each_pair's_order": {"agree": 6, "disagree": 0}, "mean_difference": -0.345, "mean_absolute_difference_as_percent_of_the_mean_size": 7.0, "mean_absolute_difference_in_changes_between_members_as_percent_of_their_mean_size": 5.5}, "PBEsol against r²SCAN+rVV10": {"on_each_member's_sign": {"agree": 2, "disagree": 0}, "on_each_pair's_order": {"agree": 1, "disagree": 0}, "mean_difference": -0.175, "mean_absolute_difference_as_percent_of_the_mean_size": 3.6, "mean_absolute_difference_in_changes_between_members_as_percent_of_their_mean_size": 1.2}}}]}